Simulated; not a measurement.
{"material": "Fm-3m GeTe(110) on Pm-3m CsCl(110)", "family": "junctions of semiconductors and insulators", "design": {"substrate": "CsCl", "film": "GeTe Fm-3m", "fit": 1}, "method": "One abrupt interface between two stoichiometric slabs in vacuum, at 0 K, with the film strained to the substrate. Indices are on the axes of each space group's standard setting. Each crystal was relaxed beforehand in r²SCAN+rVV10 in VASP. The learned potential PET-MAD ranked its faces and endings, and with D3 chose the arrangement, and but for magnetic metals and some other magnets set the film's thinning and inner displacements and each slab's far face, which DFT holds as they are. r²SCAN+rVV10 in our DFT code (PAW, 480 eV, dipole correction) relaxed up to 6 Å on each side of the interface, and the same atoms of each slab alone, for up to three pairs of endings. The values are those of the pair with the highest work of separation less the cost of its two cuts, which is the potential's less what the bare slabs gain in DFT. Band edges are those of the unstrained bulk crystals in HSE06, plus any spin–orbit shift from r²SCAN in VASP, lined up by the atoms' potentials in each slab's middle, and followed to the interface along any field there.", "check_against_measurements": {"summary": "The valence offsets were compared with published measurements on 103 pairs, whatever face was measured, and the conduction offsets on 40, many of them derived from measured gaps. They were 0.91 and 0.93 eV off (root mean square). Half of the valence offsets were within 0.38 eV, but 19 missed by over 1 eV, and the worst by 3.9 eV. Sorted afterwards, those with a face that is said to be made neutral by a partly filled plane, or with a warning of a field, did no better than predicting no change, and those with a gap of over 6 eV were about 1.2 eV off. The work and the dipole are unchecked. About a fifth of the library was added after this comparison: most of its magnets, ordered alloys and semimetals, every crystal of over 24 atoms, and those with Pr, Nd or a noble gas.", "properties": {"valence offset": {"bar": "missed, with a mean error in a change of 0.92 eV, against a bar of 0.35 and 1.76 for predicting no change", "least_change_taken_as_resolved": "0.95 eV"}, "conduction offset": {"bar": "missed, with a mean error in a change of 0.70 eV, against a bar of 0.35 and 1.42 for predicting no change", "least_change_taken_as_resolved": "0.95 eV"}}}, "known_limit": "Our DFT code often warns that a k-mesh, which is shifted off Γ, lacks the crystal's symmetry. For 107 bulk crystals with that warning, the HSE06 gaps were within 0.1 eV of VASP's. Its effect on the slabs is untested.", "warnings": ["Spin–orbit coupling may close or invert GeTe's gap, which these edges don't allow for, so they may be out by a few tenths of an eV.", "Nothing tests how far the two crystals would react in time, or whether this interface could be grown. Other faces, endings or oxygen contents can give very different values."], "substrate": {"formula": "CsCl", "space_group": "Pm-3m", "lattice_lengths_A": [4.092, 4.092, 4.092], "face": "(110)", "cells_in_the_ending": 1, "outer_planes_before_relaxing": "CsCl, CsCl at 2.9 Å", "on_the_relaxed_bare_face": "each element's outermost atom lies at a depth of 0.0 Å for Cs and 0.0 Å for Cl", "hse06_gap_eV": 6.59, "r2scan_rvv10_gap_without_spin_orbit_coupling_eV": 5.82, "spin_orbit_coupling_included": true, "bare_ionisation_energy_eV": 6.46, "bare_electron_affinity_eV": -0.13}, "film": {"formula": "GeTe", "space_group": "Fm-3m", "lattice_lengths_A": [5.945, 5.945, 5.945], "face": "(110)", "cells_in_the_ending": 1, "outer_planes_before_relaxing": "GeTe, GeTe at 2.1 Å", "on_the_relaxed_bare_face": "each element's outermost atom lies at a depth of 0.0 Å for Te and 0.3 Å for Ge", "note": "The lattice lengths are the unstrained crystal's, and the bare levels the strained film's.", "hse06_gap_eV": 0.28, "r2scan_rvv10_gap_without_spin_orbit_coupling_eV": 0.12, "spin_orbit_coupling_included": true, "bare_ionisation_energy_eV": 4.5, "bare_electron_affinity_eV": 4.22}, "fit": "1 cell of GeTe(110) on 1 of CsCl(110), with [1-10] along [001], in 23.7 Å² and 36 atoms; the film is strained by −2.6% and −2.6% in the plane and +1.7% along its normal", "values": {"valence_offset_eV": 2.91, "conduction_offset_eV": -3.4, "work_of_separation_J_per_m2": 0.32, "shortest_distance_across_A": 3.34, "interface_dipole_eV": 0.95, "alignment": "straddling (type I), with the lower conduction edge in GeTe and the higher valence edge in GeTe"}, "standard_errors": {}, "definitions": {"valence_offset_eV": "The film's valence edge less the substrate's.", "conduction_offset_eV": "The film's conduction edge less the substrate's.", "work_of_separation_J_per_m2": "The energy to part the interface into two relaxed slabs, with the film still strained.", "shortest_distance_across_A": "The shortest distance between an atom of the substrate and one of the film.", "interface_dipole_eV": "How far joining raises the film's levels against the substrate's, from where a common vacuum level puts them."}, "search": ["the learned potential PET-MAD, with D3's dispersion, relaxed 32 placings, and has a work of separation of 0.33 J/m² for this one", "CsCl ends, before relaxing and in one cell of its face, in CsCl, CsCl at 2.9 Å", "GeTe ends, before relaxing and in one cell of its face, in GeTe, GeTe at 2.1 Å"], "other_endings": [], "bonding": "shortest distance across 3.34 Å (Ge–Cl, the film's atom first); contacts within 1.17 times their covalent radii and 0.7 Å of both atoms' shortest: Te–Cs 8.4 per nm² at 3.88–3.90 Å", "structure": {"cell_A": [[4.092, 0.0, 0.0], [0.0, 5.788, 0.0], [0.0, 0.0, 56.0]], "symbols": "Cs Cl Cs Cl Cs Cl Cs Cl Cs Cl Cs Cl Cs Cl Ge Te Ge Te Ge Te Ge Te Ge Te Ge Te Ge Te Ge Te Ge Te Ge Te Ge Te", "substrate_atoms": 14, "positions_from_the_learned_potential_A": [[0.0, 5.79, 6.97], [2.05, 2.89, 6.99], [0.01, 2.9, 9.86], [2.04, 0.0, 9.84], [0.0, 0.0, 12.77], [2.05, 2.89, 12.77], [0.0, 2.89, 15.67], [2.05, 0.0, 15.67], [0.0, 0.0, 18.56], [2.05, 2.89, 18.56], [4.09, 2.9, 21.52], [2.04, 5.78, 21.45], [4.07, 0.0, 24.35], [2.05, 2.89, 24.39], [2.0, 2.78, 48.65], [2.0, 5.48, 49.03], [4.05, 5.59, 47.09], [4.05, 2.61, 46.79], [2.0, 2.8, 44.51], [2.0, 5.52, 44.63], [4.05, 5.56, 42.55], [4.05, 2.67, 42.55], [2.0, 2.67, 40.41], [2.0, 5.56, 40.41], [4.05, 5.56, 38.27], [4.05, 2.67, 38.27], [2.0, 2.67, 36.14], [2.0, 5.56, 36.14], [4.05, 5.56, 34.0], [4.05, 2.67, 34.0], [2.0, 2.78, 32.0], [2.0, 5.52, 31.92], [4.06, 5.62, 29.59], [4.05, 2.61, 29.74], [2.01, 2.8, 27.8], [2.01, 5.48, 27.64]], "relaxed_positions_A": [[0.0, 5.79, 6.97], [2.05, 2.89, 6.99], [0.01, 2.9, 9.86], [2.04, 0.0, 9.84], [0.0, 0.0, 12.77], [2.05, 2.89, 12.77], [0.0, 2.89, 15.67], [2.05, 0.0, 15.67], [0.0, 0.0, 18.56], [2.05, 2.89, 18.56], [4.08, 2.9, 21.49], [2.04, 5.79, 21.47], [4.07, 0.01, 24.32], [2.04, 2.88, 24.42], [2.01, 2.75, 48.64], [2.01, 5.45, 49.01], [4.06, 5.56, 47.08], [4.05, 2.58, 46.77], [2.01, 2.77, 44.5], [2.01, 5.5, 44.61], [4.05, 5.53, 42.53], [4.05, 2.64, 42.53], [2.0, 2.64, 40.4], [2.0, 5.53, 40.4], [4.05, 5.53, 38.26], [4.05, 2.64, 38.26], [2.0, 2.64, 36.12], [2.0, 5.53, 36.12], [4.05, 5.53, 33.99], [4.05, 2.64, 33.99], [2.0, 2.78, 31.98], [2.01, 5.53, 31.89], [4.06, 5.61, 29.57], [4.05, 2.63, 29.7], [2.01, 2.79, 27.76], [2.01, 5.5, 27.62]], "largest_force_eV_per_A": 0.028}, "run_times": ["structure search with the learned potential PET-MAD and D3 (36 atoms): 117 s on 16 vCPUs (Intel Xeon).", "r²SCAN+rVV10 potentials and edges of a bulk crystal in our DFT code, 2 runs (2 atoms): 3 to 5 s each on 16 vCPUs (AMD EPYC).", "HSE06 band edges of a bulk crystal in our DFT code, 2 runs (2 atoms): 5 s each on 16 vCPUs (AMD EPYC).", "r²SCAN+rVV10 relaxation of a slab in our DFT code, 3 runs (14 to 36 atoms): 17 to 77 s each on 16 vCPUs (AMD EPYC).", "r²SCAN+rVV10 single point of a slab in our DFT code, 3 runs (14 to 36 atoms): 8 to 32 s each on 16 vCPUs (AMD EPYC)."]}